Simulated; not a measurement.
{"formula": "Hf7AuC5", "space_group": "Cmcm", "property": "orbital make-up of the electronic states", "method": {"name": "r²SCAN, with Löwdin's projections of the states", "program": "our DFT code", "known_error": "In our tests on 61 crystals, our DFT code and VASP agreed within 0.05 eV on a centre and 1 point on a share nine times in ten, but another choice of orbitals often changes a share by 10 to 60% of itself, and typically moves a centre by 0.1 eV, or by 0.3 for an early metal's d and 0.7 for a metal's p."}, "notes": ["Our DFT code projects the states on free atoms' orbitals, made orthogonal by Löwdin's method, and our own script averages over energy, so counts and shares are approximate.", "A shell's centre is the mean energy of the middle 80% of its filled states, over all its element's atoms, and its marks are the means around their 10% and 90% points. Its count includes its share of the bonds, so a formally empty shell has one too.", "Energies are from the Fermi level, and states are counted down to −12 eV, or −17 for Hf 5d and C 2p. A shell may have gaps between its marks, so its centre is a mean and needn't be a level. Weight in a distant band can pull a mark far out, and the centre too.", "Densities of states are of both spins, and are converged to about 5%, except beside narrow peaks and in dips. Those at the Fermi level are averaged over about 0.1 eV, so beside a steep edge they take in its tail.", "The rest of the states lies in shells that aren't named, such as most elements' outer s, or in no orbital, as between the atoms. Most metals' empty p shells aren't projected on, so their neighbours' counts and shares take in part of that weight.", "These states are calculated without spin–orbit coupling, which would split Au 5d and Hf 5d."], "structure": {"cell": {"a": 3.322, "b": 11.094, "c": 20.333}, "sites": [["Hf", "4c", 0, 0.4899, 0.25], ["Hf", "8f", 0, 0.0888, 0.6003], ["Hf", "8f", 0, 0.173, 0.1632], ["Hf", "8f", 0, 0.3636, 0.5329], ["Au", "4c", 0, 0.7985, 0.25], ["C", "4a", 0, 0, 0], ["C", "8f", 0, 0.274, 0.0697], ["C", "8f", 0, 0.4543, 0.6384]], "relaxed_in": "r²SCAN", "starting_structure": "a guess, made by putting other elements into another crystal's structure, and relaxing or resizing it with learned potentials"}, "values": {"filled_shells": {"Hf 5d": {"electrons_per_atom": 2.9, "centre_eV": null, "lower_mark_eV": null, "upper_mark_eV": -0.6}, "Au 5d": {"electrons_per_atom": 9.4, "centre_eV": -5.72, "lower_mark_eV": -6.3, "upper_mark_eV": -4.6}, "C 2p": {"electrons_per_atom": 3.4, "centre_eV": -3.1, "lower_mark_eV": -5.0, "upper_mark_eV": -1.7}}, "states_at_the_fermi_level_per_eV_per_atom": 0.26, "mean_states_per_eV_per_atom_in_ranges_from_the_fermi_level": {"−1.5 to 0 eV": 0.37, "−0.3 to 0 eV": 0.29, "0 to 0.3 eV": 0.19, "0 to 1.5 eV": 0.26}, "shares_at_the_fermi_level_percent": {"Hf 5d": 72, "C 2p": 13, "Au 5d": 4, "the rest": 12}, "states_at_the_fermi_level_per_eV_per_atom_of_its_element": {"Hf 5d": 0.35, "Au 5d": 0.12, "C 2p": 0.086}}, "ground_state": {"method": "r²SCAN", "program": "our DFT code", "energy_above_hull_meV_per_atom": 0, "magnetic_order": "none"}, "notes_on_the_results": {"notes": ["Part of Hf 5d lies far down, among the s bands, which pull its lower mark down to −8.9 eV, and can pull its centre too, which comes out at −3.20 eV, so neither is given as a value.", "Within 1.5 eV of the Fermi level the density of states, per eV and atom and averaged over about 0.1 eV, is highest (0.60) at −0.70 eV. It stays above half of that from −0.97 to −0.33 eV. Within 1.5 eV of the Fermi level it is lowest (0.18) at +0.20 eV."]}, "run_times": {"this_property": ["Our DFT code, r²SCAN single point with density of states (26 atoms, 363 k-points, 1,764-point k-mesh for the density of states): 13 min on 16 vCPUs (Intel Xeon)."]}}